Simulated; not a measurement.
{"formula": "Ta3Se2", "space_group": "Aem2", "property": "a calculation that gave no result", "of": {"calculation": "a search for hops corrected by DFT", "settings": {"ion": "Se", "by": "vacancy", "directions": 1}}, "method": {"name": "a search for hops corrected by DFT, for the crystal as relaxed in r²SCAN+rVV10", "program": "UPET 0.3.1, and the DFT code"}, "notes": ["The remaining notes are on the crystal's structure and ground state.", "The ground state's band edges weren't searched for again with spin–orbit coupling, so its gap with that may be too wide. The ground state's two gaps alone don't show whether spin–orbit coupling has inverted the bands."], "caution": "The crystal's structure or ground state is in some doubt; see the notes after the results.", "structure": {"cell": {"a": 7.687, "b": 18.006, "c": 5.716}, "sites": [["Ta", "4c", 0.004, 0.25, 0], ["Ta", "4c", 0.337, 0.25, 0.264], ["Ta", "8d", 0.1008, 0.1157, 0.2526], ["Ta", "8d", 0.2738, 0.172, 0.7477], ["Se", "8d", 0.1741, 0.0423, 0.876], ["Se", "8d", 0.4182, 0.1159, 0.3782]], "relaxed_in": "r²SCAN+rVV10", "starting_structure": "a guess, made by putting other elements into another crystal's structure, and relaxing or resizing it with learned potentials"}, "ground_state": {"method": "r²SCAN+rVV10", "program": "dft", "energy_above_hull_meV_per_atom": 0, "magnetic_order": "none"}, "notes_on_the_results": {"notes": ["No barrier is given for Se by vacancies, since DFT didn't settle the saddle in 10 steps from the learned potential's structure. The search ran in the learned potential PET-MAD, in a supercell of 80 atoms that repeats every 9.6 Å, with the crystal's lattice held. The vacancy is made by removing Se²⁻, against a uniform background charge. The crystal's gap is too narrow to tell whether the vacancy keeps that charge, or passes some of it to the bands. As the potential relaxes it in this supercell, without DFT, the vacancy is lowest at Se1. It is 0.11 eV higher at Se2. In r²SCAN+rVV10, Se1 is the lowest, and Se2 is 0.12 eV higher. Energies are counted from the vacancy's lowest form, and the potential's values, in the same supercell, are in brackets. Those values and all of the potential's other figures below come from structures that the potential relaxed and DFT didn't. The vacancy's hop calculated in r²SCAN+rVV10 is one from Se2 to Se2, of 3.12 Å in the ac plane, with its saddle at 1.90 eV (0.51). DFT's steps broke off before they had settled the saddle at 1.90 eV, so that energy is only the last step's, and is no result. The potential's own energies, on structures that it relaxed and DFT didn't, give 0.51 eV in this supercell. Taken as they stand, DFT's give a path along c at 1.90 eV. That figure comes from a run that broke down, so it is no result. In the supercell the potential has 0.51 eV for the saddle that limits its own easiest path, and on the same structures, with no atom moved, a second potential, PET-OMat, has 0.73 eV.", "The remaining notes are on the crystal's structure and ground state.", "The crystal's relaxation moved far from the starting structure.", "The crystal's strongest bonds, judged by their lengths, formed layers before its relaxation, and now form a three-dimensional network.", "In r²SCAN+rVV10, a gap as narrow as this crystal's is often half the real one, or less."]}, "run_times": {"this_calculation": ["The learned potential PET-MAD, relaxations and nudged elastic bands for a vacancy's hops, then single points of the smaller cell in PET-OMat (79 atoms, at least 9 paths, minima and saddles relaxed again with 319 atoms): 9.8 min on 16 vCPUs (AMD EPYC).", "The learned potential PET-MAD, finite-difference Hessian to precondition DFT's steps, 3 runs (79 atoms): 1.8 to 2.0 min each on 4 vCPUs (AMD EPYC), summing to 5.8 min.", "r²SCAN+rVV10 single point, 16 runs (79 atoms, 4 k-points, charged cell): 23 to 38 s each on 16 vCPUs (AMD EPYC), summing to 7.3 min.", "Together these used 4.9 vCPU-hours."]}}